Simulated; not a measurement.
{"material": "Pnma BaCO₃(001) on Pn-3m Cu₂O(111)", "family": "junctions of semiconductors and insulators", "design": {"substrate": "Cu2O", "film": "BaCO3", "fit": 1}, "method": "One abrupt interface between two stoichiometric slabs in vacuum, at 0 K, with the film strained to the substrate. Each crystal was relaxed beforehand in r²SCAN+rVV10 in VASP. The learned potential PET-MAD ranked its faces and endings, and with D3 chose the arrangement, and but for a ferromagnet set the film's thinning and inner displacements and each slab's far face, which DFT holds as they are. r²SCAN+rVV10 in our DFT code (PAW, 480 eV, dipole correction) relaxed up to 6 Å on each side of the interface, and the same atoms of each slab alone, for up to three pairs of endings. The values are those of the pair with the highest work of separation less what its two cuts cost in the potential. Band edges are those of the unstrained bulk crystals in HSE06, plus any spin–orbit shift from r²SCAN in VASP, lined up by the atoms' potentials in each slab's middle, and followed to the interface along any field there.", "check_against_measurements": {"summary": "The valence offsets were compared with published measurements on 103 pairs, whatever face was measured, and the conduction offsets on 40, many of them derived from measured gaps. They were 0.91 and 0.93 eV off (root mean square). Half of the valence offsets were within 0.38 eV, but 19 missed by over 1 eV, and the worst by 3.9 eV. Sorted afterwards, those with a face that is said to be made neutral by a partly filled plane, or with a warning of a field, did no better than predicting no change, and those with a gap of over 6 eV were about 1.2 eV off. The work and the dipole are unchecked. About a fifth of the library was added after this comparison: most of its magnets, ordered alloys and semimetals, every crystal of over 24 atoms, and those with Pr, Nd or a noble gas.", "properties": {"valence offset": {"bar": "missed, with a mean error in a change of 0.92 eV, against a bar of 0.35 and 1.76 for predicting no change", "least_change_taken_as_resolved": "0.95 eV"}, "conduction offset": {"bar": "missed, with a mean error in a change of 0.70 eV, against a bar of 0.35 and 1.42 for predicting no change", "least_change_taken_as_resolved": "0.95 eV"}}}, "warnings": ["Nothing tests whether the two crystals would react, or whether this interface could be grown. Other faces, endings or oxygen contents can give very different values."], "caution": "Some of these results are doubtful; see the notes after them.", "substrate": {"formula": "Cu2O", "space_group": "Pn-3m", "lattice_lengths_A": [4.24, 4.24, 4.24], "face": "(111)", "cells_in_the_ending": 1, "outer_planes_before_relaxing": "O, Cu₄ at 0.6 Å, O at 1.2 Å, O at 2.4 Å", "hse06_gap_eV": 1.95, "spin_orbit_coupling_included": true, "bare_ionisation_energy_eV": 5.67, "bare_electron_affinity_eV": 3.72}, "film": {"formula": "BaCO3", "space_group": "Pnma", "lattice_lengths_A": [6.271, 5.323, 8.919], "face": "(001)", "cells_in_the_ending": 1, "outer_planes_before_relaxing": "BaO, O₂ at 0.9 Å, C₂ at 1.5 Å, O₂ at 2.1 Å", "hse06_gap_eV": 6.26, "spin_orbit_coupling_included": true, "bare_ionisation_energy_eV": 5.17, "bare_electron_affinity_eV": -1.09}, "fit": "2 cells of BaCO₃(001) on 2 of Cu₂O(111), with [100] along [10-1], in 62.3 Å² and 208 atoms; the film is strained by −2.4% and −4.4% in the plane and +3.1% along its normal", "values": {"valence_offset_eV": -2.54, "conduction_offset_eV": 1.78, "work_of_separation_J_per_m2": 0.77, "shortest_distance_across_A": 1.88, "interface_dipole_eV": -3.04, "alignment": "straddling (type I), with the lower conduction edge in Cu₂O and the higher valence edge in Cu₂O"}, "standard_errors": {}, "definitions": {"valence_offset_eV": "The film's valence edge less the substrate's.", "conduction_offset_eV": "The film's conduction edge less the substrate's.", "work_of_separation_J_per_m2": "The energy to part the interface into two relaxed slabs, with the film still strained.", "shortest_distance_across_A": "The shortest distance between an atom of the substrate and one of the film.", "interface_dipole_eV": "How far joining raises the film's levels against the substrate's, from where a common vacuum level puts them."}, "search": ["the learned potential PET-MAD, with D3's dispersion, relaxed 32 placings, and has a work of separation of 0.88 J/m² for this one", "Cu₂O ends, before relaxing and in one cell of its face, in O, Cu₄ at 0.6 Å, O at 1.2 Å, O at 2.4 Å", "BaCO₃ ends, before relaxing and in one cell of its face, in BaO, O₂ at 0.9 Å, C₂ at 1.5 Å, O₂ at 2.1 Å"], "other_endings": [], "bonding": "shortest distance across 1.88 Å (O–Cu, the film's atom first); contacts within 1.17 times their covalent radii and 0.7 Å of both atoms' shortest: O–Cu 3.2 per nm² at 1.88–1.89 Å, Ba–O 4.8 per nm² at 2.59–3.15 Å, Ba–Cu 3.2 per nm² at 2.99–3.11 Å", "structure": {"cell_A": [[5.996, 0.0, 0.0], [0.0, 10.385, 0.0], [0.0, 0.0, 57.6]], "symbols": "O Cu Cu Cu Cu O O Cu Cu Cu Cu O O Cu Cu Cu Cu O O Cu Cu Cu Cu O O Cu Cu Cu Cu O O Cu Cu Cu Cu O O Cu Cu Cu Cu O O Cu Cu Cu Cu O O Cu Cu Cu Cu O O Cu Cu Cu Cu O O Cu Cu Cu Cu O O Cu Cu Cu Cu O O Cu Cu Cu Cu O O Cu Cu Cu Cu O O Cu Cu Cu Cu O O Cu Cu Cu Cu O O Cu Cu Cu Cu O O Cu Cu Cu Cu O Ba O O O C C O O O Ba Ba O O O C C O O O Ba Ba O O O C C O O O Ba Ba O O O C C O O O Ba Ba O O O C C O O O Ba Ba O O O C C O O O Ba Ba O O O C C O O O Ba Ba O O O C C O O O Ba Ba O O O C C O O O Ba Ba O O O C C O O O Ba", "substrate_atoms": 108, "positions_from_the_learned_potential_A": [[3.0, 1.24, 6.96], [0.07, 2.38, 7.84], [4.49, 0.47, 7.63], [1.52, 0.44, 7.61], [2.97, 2.92, 7.62], [6.0, 9.9, 8.11], [5.98, 3.45, 9.4], [0.0, 10.16, 9.95], [1.47, 2.62, 10.07], [4.5, 2.6, 10.07], [2.99, 10.37, 9.98], [2.99, 1.71, 10.59], [0.0, 0.0, 11.79], [3.0, 1.73, 12.4], [4.5, 4.33, 12.4], [1.5, 4.33, 12.4], [6.0, 1.73, 12.4], [6.0, 3.46, 13.01], [3.0, 1.73, 14.23], [6.0, 3.46, 14.85], [4.5, 0.87, 14.85], [1.5, 0.87, 14.85], [3.0, 3.46, 14.85], [0.0, 0.0, 15.46], [0.0, 3.46, 16.68], [0.0, 0.0, 17.29], [1.5, 2.6, 17.29], [4.5, 2.6, 17.29], [3.0, -0.0, 17.29], [3.0, 1.73, 17.91], [0.0, 0.0, 19.13], [3.0, 1.73, 19.74], [4.5, 4.33, 19.74], [1.5, 4.33, 19.74], [0.0, 1.73, 19.74], [0.0, 3.46, 20.35], [3.0, 1.73, 21.58], [0.0, 3.46, 22.19], [4.5, 0.87, 22.19], [1.5, 0.87, 22.19], [3.0, 3.46, 22.19], [6.0, 10.38, 22.8], [0.01, 3.49, 24.0], [5.91, 10.38, 24.64], [1.51, 2.58, 24.6], [4.5, 2.59, 24.6], [3.04, 10.38, 24.56], [3.01, 1.71, 25.25], [5.91, 10.36, 26.49], [3.19, 1.82, 27.11], [4.59, 4.33, 26.8], [1.49, 4.31, 26.57], [5.92, 1.79, 26.8], [0.09, 3.5, 27.4], [0.0, 6.44, 6.96], [3.06, 7.57, 7.84], [1.49, 5.67, 7.63], [4.52, 5.64, 7.61], [5.97, 8.12, 7.62], [3.0, 4.71, 8.11], [2.98, 8.65, 9.4], [3.0, 4.97, 9.95], [4.47, 7.81, 10.07], [1.5, 7.8, 10.07], [5.99, 5.18, 9.98], [5.98, 6.91, 10.59], [3.0, 5.19, 11.79], [0.0, 6.92, 12.4], [1.5, 9.52, 12.4], [4.5, 9.52, 12.4], [3.0, 6.92, 12.4], [3.0, 8.65, 13.01], [0.0, 6.92, 14.23], [3.0, 8.65, 14.85], [1.5, 6.06, 14.85], [4.5, 6.06, 14.85], [6.0, 8.65, 14.85], [3.0, 5.19, 15.46], [3.0, 8.65, 16.68], [3.0, 5.19, 17.29], [4.5, 7.79, 17.29], [1.5, 7.79, 17.29], [0.0, 5.19, 17.29], [0.0, 6.92, 17.91], [3.0, 5.19, 19.13], [0.0, 6.92, 19.74], [1.5, 9.52, 19.74], [4.5, 9.52, 19.74], [3.0, 6.92, 19.74], [3.0, 8.65, 20.35], [0.0, 6.92, 21.58], [3.0, 8.65, 22.19], [1.5, 6.06, 22.19], [4.5, 6.06, 22.19], [0.0, 8.65, 22.19], [3.0, 5.19, 22.78], [2.99, 8.62, 24.0], [3.05, 5.25, 24.61], [4.5, 7.77, 24.67], [1.48, 7.74, 24.64], [5.99, 5.24, 24.63], [5.98, 6.94, 25.39], [3.06, 5.26, 26.44], [5.75, 6.82, 27.25], [1.6, 9.52, 26.46], [4.33, 9.5, 26.9], [3.03, 7.04, 26.9], [2.84, 8.71, 27.55], [4.08, 9.45, 50.64], [3.22, 1.66, 50.63], [0.07, 2.78, 49.87], [0.06, 0.54, 49.87], [3.1, 1.66, 49.35], [0.08, 1.66, 49.25], [3.08, 2.77, 48.69], [3.07, 0.54, 48.7], [0.11, 1.66, 47.95], [1.02, 9.45, 47.71], [3.98, 1.65, 46.24], [4.89, 9.42, 46.02], [1.73, 8.32, 45.28], [2.1, 0.13, 45.27], [4.92, 9.41, 44.73], [1.92, 9.42, 44.63], [4.73, 8.32, 44.07], [5.1, 0.12, 44.08], [1.9, 9.42, 43.33], [0.97, 1.65, 43.12], [4.0, 9.41, 41.63], [3.07, 1.64, 41.42], [0.24, 2.73, 40.69], [5.87, 0.55, 40.67], [3.04, 1.64, 40.12], [0.04, 1.64, 40.03], [3.24, 2.73, 39.47], [2.86, 0.55, 39.48], [0.07, 1.64, 38.73], [1.0, 9.41, 38.52], [3.97, 1.64, 37.03], [4.9, 9.42, 36.83], [1.73, 8.32, 36.08], [2.1, 0.13, 36.07], [4.92, 9.41, 35.53], [1.92, 9.42, 35.43], [4.73, 8.32, 34.87], [5.1, 0.12, 34.88], [1.9, 9.43, 34.14], [1.0, 1.63, 34.02], [3.95, 9.45, 32.4], [3.03, 2.19, 31.12], [0.05, 2.63, 31.7], [0.19, 0.4, 31.69], [3.19, 1.55, 30.02], [0.14, 1.52, 31.04], [3.18, 2.27, 28.92], [3.31, 0.29, 29.99], [0.23, 1.54, 29.77], [0.99, 9.41, 29.39], [4.08, 4.25, 50.64], [3.22, 6.85, 50.63], [0.07, 7.98, 49.87], [0.06, 5.73, 49.87], [3.1, 6.85, 49.35], [0.08, 6.85, 49.25], [3.08, 7.96, 48.69], [3.07, 5.74, 48.7], [0.11, 6.85, 47.95], [1.02, 4.25, 47.71], [3.98, 6.85, 46.24], [4.89, 4.23, 46.02], [1.73, 3.13, 45.28], [2.1, 5.32, 45.27], [4.92, 4.22, 44.73], [1.92, 4.22, 44.63], [4.73, 3.13, 44.07], [5.1, 5.32, 44.08], [1.9, 4.22, 43.33], [0.97, 6.84, 43.12], [4.0, 4.22, 41.63], [3.07, 6.84, 41.42], [0.24, 7.93, 40.69], [5.87, 5.74, 40.67], [3.04, 6.84, 40.12], [0.04, 6.84, 40.03], [3.24, 7.93, 39.47], [2.86, 5.74, 39.48], [0.07, 6.83, 38.73], [1.0, 4.22, 38.52], [3.97, 6.84, 37.03], [4.9, 4.22, 36.83], [1.73, 3.13, 36.08], [2.1, 5.32, 36.07], [4.92, 4.22, 35.53], [1.92, 4.22, 35.43], [4.73, 3.13, 34.87], [5.1, 5.32, 34.88], [1.89, 4.22, 34.13], [0.93, 6.87, 33.9], [4.1, 4.26, 32.49], [3.29, 6.76, 32.61], [5.19, 7.89, 30.59], [5.86, 5.86, 31.22], [2.77, 6.82, 31.41], [5.64, 6.74, 30.32], [2.13, 7.89, 31.12], [2.87, 5.83, 30.62], [5.97, 6.42, 29.08], [1.22, 4.04, 29.69]], "relaxed_positions_A": [[3.0, 1.24, 6.96], [0.07, 2.38, 7.84], [4.49, 0.47, 7.63], [1.52, 0.44, 7.61], [2.97, 2.92, 7.62], [6.0, 9.9, 8.11], [5.98, 3.45, 9.4], [0.0, 10.16, 9.95], [1.47, 2.62, 10.07], [4.5, 2.6, 10.07], [2.99, 10.37, 9.98], [2.99, 1.71, 10.59], [0.0, 0.0, 11.79], [3.0, 1.73, 12.4], [4.5, 4.33, 12.4], [1.5, 4.33, 12.4], [6.0, 1.73, 12.4], [6.0, 3.46, 13.01], [3.0, 1.73, 14.23], [6.0, 3.46, 14.85], [4.5, 0.87, 14.85], [1.5, 0.87, 14.85], [3.0, 3.46, 14.85], [0.0, 0.0, 15.46], [0.0, 3.46, 16.68], [0.0, 0.0, 17.29], [1.5, 2.6, 17.29], [4.5, 2.6, 17.29], [3.0, 0.0, 17.29], [3.0, 1.73, 17.91], [0.0, 0.0, 19.13], [3.0, 1.73, 19.74], [4.5, 4.33, 19.74], [1.5, 4.33, 19.74], [0.0, 1.73, 19.74], [0.0, 3.46, 20.35], [3.0, 1.73, 21.58], [0.0, 3.46, 22.19], [4.5, 0.87, 22.19], [1.5, 0.87, 22.19], [3.0, 3.46, 22.19], [6.0, 10.38, 22.81], [0.0, 3.48, 24.01], [5.92, 10.38, 24.66], [1.52, 2.58, 24.6], [4.5, 2.58, 24.61], [3.04, 10.39, 24.56], [3.0, 1.71, 25.29], [5.93, 10.34, 26.52], [3.16, 1.83, 27.16], [4.58, 4.33, 26.82], [1.47, 4.33, 26.58], [5.94, 1.77, 26.82], [0.07, 3.49, 27.4], [0.0, 6.44, 6.96], [3.06, 7.57, 7.84], [1.49, 5.67, 7.63], [4.52, 5.64, 7.61], [5.97, 8.12, 7.62], [3.0, 4.71, 8.11], [2.98, 8.65, 9.4], [3.0, 4.97, 9.95], [4.47, 7.81, 10.07], [1.5, 7.8, 10.07], [5.99, 5.18, 9.98], [5.98, 6.91, 10.59], [3.0, 5.19, 11.79], [0.0, 6.92, 12.4], [1.5, 9.52, 12.4], [4.5, 9.52, 12.4], [3.0, 6.92, 12.4], [3.0, 8.65, 13.01], [0.0, 6.92, 14.23], [3.0, 8.65, 14.85], [1.5, 6.06, 14.85], [4.5, 6.06, 14.85], [6.0, 8.65, 14.85], [3.0, 5.19, 15.46], [3.0, 8.65, 16.68], [3.0, 5.19, 17.29], [4.5, 7.79, 17.29], [1.5, 7.79, 17.29], [0.0, 5.19, 17.29], [0.0, 6.92, 17.91], [3.0, 5.19, 19.13], [0.0, 6.92, 19.74], [1.5, 9.52, 19.74], [4.5, 9.52, 19.74], [3.0, 6.92, 19.74], [3.0, 8.65, 20.35], [0.0, 6.92, 21.58], [3.0, 8.65, 22.19], [1.5, 6.06, 22.19], [4.5, 6.06, 22.19], [0.0, 8.65, 22.19], [3.0, 5.19, 22.78], [3.0, 8.61, 24.0], [3.05, 5.25, 24.61], [4.51, 7.76, 24.67], [1.48, 7.75, 24.63], [5.98, 5.25, 24.62], [5.99, 6.94, 25.4], [3.05, 5.27, 26.45], [5.78, 6.79, 27.27], [1.64, 9.52, 26.43], [4.35, 9.49, 26.92], [3.01, 7.03, 26.95], [2.85, 8.71, 27.59], [4.07, 9.47, 50.63], [3.21, 1.68, 50.62], [0.06, 2.81, 49.86], [0.05, 0.57, 49.86], [3.09, 1.68, 49.35], [0.06, 1.68, 49.24], [3.07, 2.79, 48.68], [3.06, 0.57, 48.69], [0.1, 1.68, 47.94], [1.01, 9.47, 47.7], [3.97, 1.68, 46.23], [4.88, 9.44, 46.01], [1.72, 8.35, 45.27], [2.09, 0.15, 45.26], [4.91, 9.44, 44.72], [1.91, 9.44, 44.62], [4.72, 8.35, 44.06], [5.09, 0.15, 44.07], [1.89, 9.44, 43.32], [0.96, 1.67, 43.11], [3.99, 9.44, 41.62], [3.06, 1.67, 41.41], [0.23, 2.76, 40.68], [5.86, 0.57, 40.66], [3.03, 1.67, 40.12], [0.03, 1.67, 40.02], [3.23, 2.76, 39.46], [2.85, 0.57, 39.47], [0.06, 1.67, 38.72], [0.99, 9.44, 38.51], [3.96, 1.67, 37.02], [4.89, 9.44, 36.82], [1.72, 8.35, 36.08], [2.09, 0.15, 36.07], [4.91, 9.44, 35.52], [1.91, 9.44, 35.42], [4.72, 8.35, 34.86], [5.09, 0.15, 34.87], [1.89, 9.45, 34.13], [1.01, 1.66, 33.98], [3.94, 9.48, 32.36], [2.99, 2.15, 31.19], [0.03, 2.64, 31.69], [0.18, 0.41, 31.7], [3.16, 1.53, 30.07], [0.14, 1.52, 31.04], [3.17, 2.26, 28.98], [3.27, 0.27, 30.02], [0.24, 1.53, 29.77], [0.97, 9.4, 29.34], [4.07, 4.28, 50.63], [3.21, 6.88, 50.62], [0.06, 8.0, 49.86], [0.05, 5.76, 49.86], [3.09, 6.87, 49.35], [0.06, 6.88, 49.24], [3.07, 7.98, 48.68], [3.06, 5.76, 48.69], [0.1, 6.87, 47.94], [1.01, 4.28, 47.7], [3.97, 6.87, 46.23], [4.88, 4.25, 46.01], [1.72, 3.15, 45.27], [2.09, 5.34, 45.26], [4.91, 4.25, 44.72], [1.91, 4.25, 44.62], [4.72, 3.16, 44.06], [5.09, 5.34, 44.07], [1.89, 4.25, 43.32], [0.96, 6.86, 43.11], [3.99, 4.25, 41.62], [3.06, 6.86, 41.41], [0.23, 7.95, 40.68], [5.86, 5.76, 40.66], [3.03, 6.86, 40.12], [0.03, 6.86, 40.02], [3.23, 7.95, 39.46], [2.85, 5.77, 39.47], [0.06, 6.86, 38.72], [0.99, 4.24, 38.51], [3.96, 6.86, 37.02], [4.89, 4.25, 36.82], [1.72, 3.15, 36.08], [2.09, 5.34, 36.07], [4.91, 4.25, 35.52], [1.91, 4.25, 35.42], [4.72, 3.16, 34.86], [5.09, 5.34, 34.87], [1.88, 4.25, 34.13], [0.9, 6.91, 33.82], [4.09, 4.25, 32.46], [3.29, 6.77, 32.61], [5.23, 7.89, 30.68], [5.9, 5.84, 31.26], [2.78, 6.83, 31.41], [5.67, 6.74, 30.37], [2.12, 7.89, 31.12], [2.91, 5.84, 30.61], [5.98, 6.45, 29.13], [1.22, 4.05, 29.66]], "largest_force_eV_per_A": 0.055}, "notes_on_the_results": {"warnings": ["The interface has rearranged, moving an atom of O in BaCO₃ by 1.4 Å. The work includes that, and another search could end elsewhere."]}, "run_times": ["structure search with the learned potential PET-MAD and D3 (208 atoms): 772 s on 16 vCPUs (AMD EPYC).", "r²SCAN+rVV10 potentials and edges of a bulk crystal in our DFT code, 2 runs (6 to 20 atoms): 6 s each on 16 vCPUs (AMD EPYC).", "HSE06 band edges of a bulk crystal in our DFT code, 2 runs (6 to 20 atoms): 8 to 9 s each on 16 vCPUs (AMD EPYC).", "r²SCAN+rVV10 relaxation of a slab in our DFT code, 3 runs (100 to 208 atoms): 123 to 2,304 s each on 16 vCPUs (AMD EPYC, Intel Xeon).", "r²SCAN+rVV10 single point of a slab in our DFT code, 3 runs (100 to 208 atoms): 29 to 460 s each on 16 vCPUs (AMD EPYC, Intel Xeon)."]}